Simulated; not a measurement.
{"formula": "Ge2B2O5", "space_group": "P1", "property": "effective masses", "method": {"name": "r²SCAN without spin–orbit coupling or phonons, as the bare bands' conductivity masses, averaged over each edge's carriers at 300 K", "program": "The DFT code and BoltzTraP2 26.3.1", "known_error": "We have no test on bands as narrow as its holes', whose masses depend strongly on the functional, and whose real carriers often hop as small polarons, while in our tests the electrons' masses of 12 semiconductors were 8% off HSE06's."}, "notes": ["A carrier's mass is the harmonic mean over directions.", "The distance to the next band is the least at one k-point, among the states within 0.1 eV of the edge.", "A density-of-states mass gives the effective density of states at 300 K, and can lie under the conductivity mass where a band isn't parabolic.", "Coordinates of k are in the reciprocal axes of the conventional cell.", "The remaining notes are on the crystal's structure and ground state.", "The gap in r²SCAN is typically 20 to 30% too narrow, by our tests."], "structure": {"cell": {"a": 6.598, "b": 7.088, "c": 7.686, "alpha": 76.7, "beta": 77.34, "gamma": 72.99}, "sites": [["Ge", "1a", 0, 0, 0], ["Ge", "1a", 0.0089, 0.0048, 0.5608], ["Ge", "1a", 0.1964, 0.4767, 0.3283], ["Ge", "1a", 0.5742, 0.9686, 0.8607], ["Ge", "1a", 0.6972, 0.4609, 0.6096], ["Ge", "1a", 0.7679, 0.4244, 0.1838], ["B", "1a", 0.0496, 0.6087, 0.7993], ["B", "1a", 0.1962, 0.2749, 0.699], ["B", "1a", 0.2046, 0.3166, 0.0078], ["B", "1a", 0.5095, 0.8182, 0.4039], ["B", "1a", 0.5388, 0.1186, 0.1699], ["B", "1a", 0.5529, 0.1175, 0.4889], ["O", "1a", 0.0129, 0.235, 0.0799], ["O", "1a", 0.0551, 0.1361, 0.7403], ["O", "1a", 0.0743, 0.4855, 0.6781], ["O", "1a", 0.1238, 0.5327, 0.96], ["O", "1a", 0.3227, 0.229, 0.8467], ["O", "1a", 0.3331, 0.2558, 0.521], ["O", "1a", 0.3383, 0.2793, 0.1468], ["O", "1a", 0.4924, 0.9245, 0.2339], ["O", "1a", 0.5086, 0.62, 0.4498], ["O", "1a", 0.542, 0.9111, 0.531], ["O", "1a", 0.6438, 0.1731, 0.2977], ["O", "1a", 0.6868, 0.1083, 0.9946], ["O", "1a", 0.686, 0.139, 0.6125], ["O", "1a", 0.9134, 0.4036, 0.3877], ["O", "1a", 0.9455, 0.8077, 0.7632]], "relaxed_in": "r²SCAN", "starting_structure": "a guess, made by putting other elements into another crystal's structure, and relaxing or resizing it with learned potentials"}, "values": {"electron_mass_mₑ": 1.4, "electron_masses_by_direction_mₑ": {"at 19° from [1−1−1]": 0.93, "at 25° from [01−1]": 1.1, "at 15° from a": 5.1}, "electron_density_of_states_mass_mₑ": 1.7, "effective_density_of_conduction_states_at_300_K_per_cm3": 5.5e+19, "conduction_bottom_at": "zone-boundary point k = (0, 0.5, 0)", "distance_to_the_next_conduction_band_eV": 0.54, "hole_mass_mₑ": 17, "hole_masses_by_direction_mₑ": {"at 19° from [011]": 12, "at 17° from the normal to the ac plane": 15, "at 14° from the normal to the bc plane": 32}, "hole_density_of_states_mass_mₑ": 13, "effective_density_of_valence_states_at_300_K_per_cm3": 1.2e+21, "valence_top_at": "near k = (0.31, 0.04, 0.4)", "distance_to_the_next_valence_band_eV": 0.17}, "ground_state": {"method": "r²SCAN", "program": "dft", "energy_above_hull_meV_per_atom": 100, "magnetic_order": "none"}, "run_times": {"this_property": ["r²SCAN single point with band energies, 6 runs (27 atoms, 36 k-points): from 11 s (bands at 1 k-point) to 51 s (bands at 320 k-points) on 16 vCPUs (AMD EPYC), summing to 3.7 min.", "BoltzTraP2, band interpolation and Boltzmann transport (27 atoms, 5 bands, 616 irreducible k-points): 10 s on 4 vCPUs (AMD EPYC).", "Together these used 59 vCPU-minutes."]}}